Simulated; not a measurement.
{"series": "Core-level shifts of the host's atoms around a guest on a site of O next to an interstitial H in litharge-type SnO", "what_changes": "the guest and the charge, and with them at times the shape or the kind of site", "about": "These values are gathered from the members' own records, and the series may have further members that aren't given here. A pair of members is compared in the methods that have both. The methods disagree on it if two put it in opposite orders, each by more than any stated margin, and it's otherwise too close to tell if one is within that margin. Signs are counted likewise. A percentage is null where the mean size is within the margin. Agreement between methods doesn't show that they're right.", "quantities": [{"quantity": "the O 1s shift of any O that is bonded to H, or else of the defect's own O, or else of the one whose bonds it changes most, or if our count of bonds finds none, of the one within 5.5 Å that has the largest initial-state shift, against its own site in the perfect crystal (or, if it's on none, the mean of the sites), in eV", "methods_and_checks": ["Each is a ΔSCF shift in VASP, with a whole core hole, on r²SCAN's structure in a cell of 120 sites, and is positive for a higher binding energy. A small v is a vacancy. This method missed its lab check: r²SCAN's shifts of hosts' atoms were a mean 56% off those measured for the same bonds at surfaces, at interfaces and in films, mostly too large at charged defects and too small at neutral ones, and its shifts of guests were 89% off. That of Si–H in silicon had the wrong sign, and no metal's line was checked."], "members": [{"member": "F_O–H_i(+2)", "note": "The O is on or near a site of its own, 1.0 Å from the nearest part of the defect, and has 1 H at 0.99 Å, 3 Sn at 2.26 to 2.39 Å and 1 F at 2.51 Å.", "r²SCAN": 1.8, "HSE06": 1.81, "PBEsol": 1.66}, {"member": "F_O–H_i(0)", "note": "The O is on or near a site of its own, 2.6 Å from the nearest part of the defect, and has 4 Sn at 2.20 to 2.30 Å and 1 F at 2.80 Å. It was chosen for its initial-state shift.", "r²SCAN": 0.01, "HSE06": 0.0, "PBEsol": 0.0}, {"member": "N_O–H_i(0)", "note": "The O is on or near a site of its own, 4.0 Å from the nearest part of the defect, and has 4 Sn at 2.10 to 2.26 Å. It was chosen for its initial-state shift. Another O's initial-state shift in r²SCAN is the other way, -0.20 eV against this one's +0.26.", "r²SCAN": 0.34, "HSE06": 0.35, "PBEsol": 0.32}], "agreement": {"margin": 0.1, "all methods": {"on_each_member's_sign": {"agree": 2, "disagree": 0, "too_close_to_tell": 1}, "on_each_pair's_order": {"agree": 3, "disagree": 0}}, "HSE06 against r²SCAN": {"on_each_member's_sign": {"agree": 2, "disagree": 0, "too_close_to_tell": 1}, "on_each_pair's_order": {"agree": 3, "disagree": 0}, "mean_difference": 0.00333, "mean_absolute_difference_as_percent_of_the_mean_size": 1.4, "mean_absolute_difference_in_changes_between_members_as_percent_of_their_mean_size": 1.1}, "PBEsol against r²SCAN": {"on_each_member's_sign": {"agree": 2, "disagree": 0, "too_close_to_tell": 1}, "on_each_pair's_order": {"agree": 3, "disagree": 0}, "mean_difference": -0.0567, "mean_absolute_difference_as_percent_of_the_mean_size": 7.9, "mean_absolute_difference_in_changes_between_members_as_percent_of_their_mean_size": 7.3}}}, {"quantity": "the Sn 3d shift of the defect's own Sn, or else of the one whose bonds it changes most, or if our count of bonds finds none, of the one within 5.5 Å that has the largest initial-state shift, against its own site in the perfect crystal (or, if it's on none, the mean of the sites), in eV", "methods_and_checks": ["Each is a ΔSCF shift in VASP, with a whole core hole, on r²SCAN's structure in a cell of 120 sites, and is positive for a higher binding energy. A small v is a vacancy. This method missed its lab check: r²SCAN's shifts of hosts' atoms were a mean 56% off those measured for the same bonds at surfaces, at interfaces and in films, mostly too large at charged defects and too small at neutral ones, and its shifts of guests were 89% off. That of Si–H in silicon had the wrong sign, and no metal's line was checked."], "members": [{"member": "F_O–H_i(+2)", "note": "The Sn is on or near a site of its own, 2.5 Å from the nearest part of the defect, and has 3 O at 2.11 to 2.33 Å and 1 F at 2.48 Å.", "r²SCAN": 0.58, "HSE06": 0.62, "PBEsol": 0.55}, {"member": "F_O–H_i(0)", "note": "The Sn is on or near a site of its own, 1.9 Å from the nearest part of the defect, and has 1 H at 1.93 Å and 3 O at 2.23 to 2.26 Å.", "r²SCAN": -0.29, "HSE06": -0.28, "PBEsol": -0.27}, {"member": "N_O–H_i(0)", "note": "The Sn is on or near a site of its own, 2.2 Å from the nearest part of the defect, and has 1 N at 2.18 Å and 3 O at 2.18 to 2.28 Å. Another Sn's initial-state shift in r²SCAN is the other way, +0.27 eV against this one's -0.19.", "r²SCAN": -0.26, "HSE06": -0.27, "PBEsol": -0.24}], "agreement": {"margin": 0.1, "all methods": {"on_each_member's_sign": {"agree": 3, "disagree": 0}, "on_each_pair's_order": {"agree": 2, "disagree": 0, "too_close_to_tell": 1}}, "HSE06 against r²SCAN": {"on_each_member's_sign": {"agree": 3, "disagree": 0}, "on_each_pair's_order": {"agree": 2, "disagree": 0, "too_close_to_tell": 1}, "mean_difference": 0.0133, "mean_absolute_difference_as_percent_of_the_mean_size": 5.3, "mean_absolute_difference_in_changes_between_members_as_percent_of_their_mean_size": 5.7}, "PBEsol against r²SCAN": {"on_each_member's_sign": {"agree": 3, "disagree": 0}, "on_each_pair's_order": {"agree": 2, "disagree": 0, "too_close_to_tell": 1}, "mean_difference": 0.00333, "mean_absolute_difference_as_percent_of_the_mean_size": 6.2, "mean_absolute_difference_in_changes_between_members_as_percent_of_their_mean_size": 5.7}}}]}